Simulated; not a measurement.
{"formula": "Y2MnO2Se2", "space_group": "P-4m2", "property": "altermagnetism and spin splitting", "method": {"name": "r²SCAN", "program": "dft", "known_error": "Its classing of a given order agreed with a second analysis for all 137 antiferromagnets in our tests, so it is as sure as the calculated order and structure."}, "notes": ["In the calculated order, spins are opposed in all of the Mn–Mn pairs at 3.86 Å and in none at 5.45 Å. The real crystal's pattern can be another.", "The remaining notes are on the crystal's structure and ground state.", "r²SCAN can choose the wrong magnetic order, or give one to a crystal that really has none."], "caution": "The crystal's structure or ground state is in some doubt; see the notes after the results.", "values": {"is_altermagnet": false, "largest_spin_moment_within_a_sphere_μB": 4.19}, "structure": {"cell": {"a": 3.857, "c": 8.95}, "sites": [["Y", "2g", 0, 0.5, 0.3753], ["Mn", "1a", 0, 0, 0], ["O", "1c", 0.5, 0.5, 0.5], ["O", "1d", 0, 0, 0.5], ["Se", "2g", 0, 0.5, 0.8184]], "relaxed_in": "r²SCAN", "starting_structure": "a guess, made by putting other elements into another crystal's structure, and relaxing or resizing it with learned potentials"}, "ground_state": {"method": "r²SCAN", "program": "dft", "energy_above_hull_meV_per_atom": 17, "magnetic_order": "antiferromagnetic"}, "notes_on_the_results": {"notes": ["It isn't an altermagnet, since a translation takes one spin's atoms to the other's, which makes the two spins' bands the same at every k-point. None of the orders that were searched is one.", "The remaining notes are on the crystal's structure and ground state.", "Learned potentials relaxed some other structures of this formula and put them higher, and DFT didn't calculate them, so one may still be lower.", "Without a U, the gap in r²SCAN of a compound with moments on an open d shell can be several times too narrow."]}}